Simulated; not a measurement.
{"subject": "Diffusion of F along the coherent interface of Ir(111) with Ru(0001)", "series": ["Solutes and the host's own atoms diffusing along the coherent interface of Ir(111) with Ru(0001), in which the moving element changes", "Diffusion of F along interfaces of Ir (fcc), in which the liner or cap changes"], "method": "Plane-wave PAW r²SCAN, at a cutoff of 570 eV, with no spin–orbit coupling, zero-point energy, tunnelling or entropy. The periodic cell has 120 sites and one defect, 9.4 Å from its images. Its size is fixed, as are the atoms at its second interface, 13.3 Å away through the Ir and 8.5 Å on the other side. The perfect crystal's cell has 108 sites, and meshes that are about as dense. A learned potential proposed the defect's forms and the hops between them, some of several atoms at once, from 4.5 Å into the Ir, where heights are negative, to 1.0 Å beyond the interface. The guest wasn't tried on the sites of the Ru or inside that, where it may lie lower. An optimiser of ours then relaxed on r²SCAN's forces the forms that might be lowest, and the forms and saddles of the lowest routes, aiming at 0.03 eV/Å, on 6 k-points and with a Gaussian smearing of 0.25 eV. Those runs had no spin. It passed by those of the host's hops that the potential, corrected by the case's DFT results, put about 0.3 eV or more under their route's top. Hops in which atoms pass from site to site in a ring round the cell were left out. Each relaxed hop was traced from end to end, in steps that move no atom by more than about 1 Å, so a short one may have no points but its ends and its top. No frequencies were calculated. Each energy is a single point on 36 k-points, with a search for lower electronic states, extrapolated from a smearing of 0.15 eV. There the program solves a few k-points and interpolates to the rest, and the search's trials take a coarser mesh. The other methods are such single points on r²SCAN's deciding structures, on 36 k-points, scaled to their own volume of Ir: PBEsol (510 eV, lengths × 0.9959) and RPBE (510 eV, lengths × 1.011). Lengths, charges and moments are r²SCAN's. A route is a chain of hops that carries F on without end, at least partly along the named direction, and its migration barrier is its highest point over that defect's lowest form. A guest and its vacancy or extra atom travel together, within about half the cell's width, so routes on which they part are left out. Each activation energy counts from the lowest state in its own cell, so where the interface binds the mover it can have a higher one than the crystal and still carry more. An activation energy adds the cost of forming that defect from the lowest state of F in the same cell, with the host's atoms taken from or given to the perfect crystal.", "known_errors": "In random cases without a gap, a second search, twice as hard and on another potential, changed the easiest direction's value by 0.03 eV on average (2% of the mean value), and by over 0.1 eV in 4 of 32, and the other direction's by 0.02 eV on average (1% of the mean value), and by over 0.1 eV in 3 of 32. In tests, mostly of metals' grain boundaries, a new search in a cell of about twice the area changed the easiest direction's value by 0.15 eV on average (8% of the mean value), and by over 0.1 eV in 7 of 12, and the other direction's by 0.13 eV on average (6% of the mean value), and by over 0.1 eV in 3 of 11. One ordered boundary or interface at 0 K isn't a real one, which is more disordered and has many routes.", "lab_check": "This sort missed its lab check, of activation energies along wires' interfaces. Differences between liners or caps were off by 0.39 eV, or 128% of their measured size. Real liners and caps are often amorphous, and ours are crystals.", "clean_interface": {"method": "r²SCAN", "surface_cells_of_wire_and_partner": [1, 1], "angle_between_their_shortest_lattice_vectors_deg": 0.0, "wire_strain_percent": 0, "partner_principal_strains_percent": [0.5, 0.5], "wire_thickness_A": 13.3, "partner_thickness_A": 8.5, "wire_atoms_in_a_full_layer": 12, "wire_atoms_added_at_the_interface": 0, "wires_outer_layers": [{"atoms": 12, "spacing_from_the_partners_first_layer_A": 2.17}], "pairs_across_the_interface": {"Ir-Ru": {"shortest_A": 2.68, "within_3.44_A": {"pairs_per_nm2": 46.9, "mean_A": 2.68}}}, "work_of_separation_J_m2": 5.48, "work_of_parting_one_layer_within_the_wire_J_m2": 4.76, "found_by": "learned potentials' searches over translations and the number of the wire's atoms, with the lowest forms relaxed in r²SCAN. The orientation and termination were chosen, and the interface was kept sharp."}, "in_the_perfect_crystal": [{"defect": "F on a site", "searched": {"PET-MAD": {"starts": 5, "forms": 2}, "r²SCAN": {"forms": 1}}, "forms": [{"form": "A", "F": {"neighbours_A": {"Ir": [2.34, 2.34, 2.34]}, "next_atom_beyond_those_A": 2.79, "Voronoi_volume_A3": 14.2, "from_the_nearest_Ir_site_A": 0.56, "Bader_charge_e": -0.66}, "over_the_lowest_form_eV": {"r²SCAN": 0.0}}], "lowest_form_over_the_lowest_state_of_F_here_eV": {"r²SCAN": 0.0, "PBEsol": 0.0, "RPBE": 0.0}}, {"defect": "F in place of Ir, with one Ir vacancy", "searched": {"PET-MAD": {"starts": 24, "forms": 6, "paths": 113}, "r²SCAN": {"forms": 1, "paths": 1, "further_tops_looked_at": 3}}, "forms": [{"form": "A", "F": {"neighbours_A": {"Ir": [2.09, 2.09]}, "next_atom_beyond_those_A": 2.74, "Voronoi_volume_A3": 17.2, "from_the_nearest_Ir_site_A": 1.43, "Bader_charge_e": -0.64}, "emptiest_Ir_site_before_it_was_emptied": {"neighbours_A": {"Ir": [2.72, 2.72, 2.72, 2.72, 2.72, 2.72, 2.72, 2.72, 2.72, 2.72, 2.72, 2.72]}, "next_atom_beyond_those_A": 3.84, "Voronoi_volume_A3": 14.2}, "nearest_atom_to_that_site_now_A": 1.43, "F_to_that_A": 1.43, "over_the_lowest_form_eV": {"r²SCAN": 0.0}}], "lowest_form_over_the_lowest_state_of_F_here_eV": {"r²SCAN": 0.3, "PBEsol": 0.64, "RPBE": 0.31}, "main_hops": [{"hop": 1, "between_forms": ["A", "A"], "atoms_that_move_A": [["Ir", 2.79], ["F", 1.5]], "F_at_the_top": {"neighbours_A": {"Ir": [2.04]}, "next_atom_beyond_those_A": 2.57, "Voronoi_volume_A3": 13.5, "Bader_charge_e": -0.67}, "top_over_its_two_ends_eV": {"r²SCAN": [2.64, 2.64]}, "top_over_the_lowest_form_eV": {"r²SCAN": 2.64}}], "lowest_route_in_any_direction": {"hops_in_a_repeat": 4, "repeat_A": 2.72, "highest_hop": 1, "migration_barrier_eV": {"r²SCAN": 2.64, "PBEsol": 2.63, "RPBE": 2.5}}}, {"defect": "F as an interstitial", "searched": {"PET-MAD": {"starts": 23, "forms": 2, "paths": 10}, "r²SCAN": {"forms": 1, "paths": 2, "further_tops_looked_at": 2}}, "forms": [{"form": "A", "F": {"neighbours_A": {"Ir": [2.01, 2.01, 2.01, 2.01]}, "next_atom_beyond_those_A": 3.17, "Voronoi_volume_A3": 11.3, "Bader_charge_e": -0.66}, "over_the_lowest_form_eV": {"r²SCAN": 0.0}}], "lowest_form_over_the_lowest_state_of_F_here_eV": {"r²SCAN": 2.28, "PBEsol": 2.54, "RPBE": 2.42}, "main_hops": [{"hop": 1, "between_forms": ["A", "A"], "atoms_that_move_A": [["F", 1.92]], "F_at_the_top": {"neighbours_A": {"Ir": [1.98, 2.0, 2.21, 2.22, 2.44, 2.45]}, "next_atom_beyond_those_A": 2.9, "Voronoi_volume_A3": 10.4, "Bader_charge_e": -0.69}, "top_over_its_two_ends_eV": {"r²SCAN": [1.59, 1.59]}, "top_over_the_lowest_form_eV": {"r²SCAN": 1.59}}], "lowest_route_in_any_direction": {"hops_in_a_repeat": 2, "repeat_A": 2.72, "highest_hop": 1, "migration_barrier_eV": {"r²SCAN": 1.59, "PBEsol": 1.3, "RPBE": 1.27}}}], "at_the_interface": [{"defect": "F on a site", "searched": {"PET-MAD": {"starts": 10, "forms": 3}, "r²SCAN": {"forms": 2}}, "forms": [{"form": "A", "F": {"height_A": -0.23, "neighbours_A": {"Ru": [2.11, 2.11, 2.11]}, "next_atom_beyond_those_A": 2.88, "Voronoi_volume_A3": 13.8, "from_the_nearest_Ir_site_A": 0.86, "Bader_charge_e": -0.65}, "over_the_lowest_form_eV": {"r²SCAN": 0.0}}], "lowest_form_over_the_lowest_state_of_F_here_eV": {"r²SCAN": 0.0, "PBEsol": 0.0, "RPBE": 0.0}}, {"defect": "F in place of Ir, with one Ir vacancy", "searched": {"PET-MAD": {"starts": 44, "forms": 15, "paths": 74}, "r²SCAN": {"forms": 2, "paths": 2, "further_tops_looked_at": 4}}, "forms": [{"form": "A", "F": {"height_A": -3.08, "neighbours_A": {"Ir": [2.09, 2.11]}, "next_atom_beyond_those_A": 2.73, "Voronoi_volume_A3": 17.4, "from_the_nearest_Ir_site_A": 1.42, "Bader_charge_e": -0.64}, "emptiest_Ir_site_before_it_was_emptied": {"height_A": -3.34, "neighbours_A": {"Ir": [2.71, 2.71, 2.71, 2.72, 2.72, 2.72, 2.72, 2.72, 2.72, 2.74, 2.74, 2.74]}, "next_atom_beyond_those_A": 3.84, "Voronoi_volume_A3": 14.3}, "nearest_atom_to_that_site_now_A": 1.43, "F_to_that_A": 1.43, "over_the_lowest_form_eV": {"r²SCAN": 0.0}}, {"form": "B", "F": {"height_A": -3.54, "neighbours_A": {"Ir": [2.1, 2.12]}, "next_atom_beyond_those_A": 2.7, "Voronoi_volume_A3": 17.3, "from_the_nearest_Ir_site_A": 1.41, "Bader_charge_e": -0.64}, "emptiest_Ir_site_before_it_was_emptied": {"height_A": -3.34, "neighbours_A": {"Ir": [2.71, 2.71, 2.71, 2.72, 2.72, 2.72, 2.72, 2.72, 2.72, 2.74, 2.74, 2.74]}, "next_atom_beyond_those_A": 3.84, "Voronoi_volume_A3": 14.3}, "nearest_atom_to_that_site_now_A": 1.41, "F_to_that_A": 1.41, "over_the_lowest_form_eV": {"r²SCAN": 0.04}}], "lowest_form_over_the_lowest_state_of_F_here_eV": {"r²SCAN": 0.6, "PBEsol": 0.84, "RPBE": 0.5}, "main_hops": [{"hop": 1, "between_forms": ["A", "A"], "atoms_that_move_A": [["Ir", 2.81]], "Ir_at_the_top": {"height_A": -3.46, "neighbours_A": {"F": [2.05]}, "next_atom_beyond_those_A": 2.52, "Voronoi_volume_A3": 17.0, "Bader_charge_e": 0.29}, "top_over_its_two_ends_eV": {"r²SCAN": [2.42, 2.42]}, "top_over_the_lowest_form_eV": {"r²SCAN": 2.42}}, {"hop": 2, "between_forms": ["A", "A"], "atoms_that_move_A": [["Ir", 2.74], ["F", 1.96]], "F_at_the_top": {"height_A": -3.42, "neighbours_A": {"Ir": [2.05]}, "next_atom_beyond_those_A": 2.59, "Voronoi_volume_A3": 13.6, "Bader_charge_e": -0.67}, "top_over_its_two_ends_eV": {"r²SCAN": [2.47, 2.47]}, "top_over_the_lowest_form_eV": {"r²SCAN": 2.47}}], "lowest_route_along_[-101]": {"hops_in_a_repeat": 2, "repeat_A": {"[-101]": 1.36, "[1-21]": 2.35}, "highest_hop": 2, "migration_barrier_eV": {"r²SCAN": 2.47, "PBEsol": 2.49, "RPBE": 2.36}}, "lowest_route_along_[1-21]": {"hops_in_a_repeat": 2, "repeat_A": {"[-101]": 1.36, "[1-21]": 2.35}, "highest_hop": 2, "migration_barrier_eV": {"r²SCAN": 2.47, "PBEsol": 2.49, "RPBE": 2.36}}}, {"defect": "F as an interstitial", "searched": {"PET-MAD": {"starts": 55, "forms": 8, "paths": 36}, "r²SCAN": {"forms": 2, "paths": 2}}, "forms": [{"form": "A", "F": {"height_A": 0.47, "neighbours_A": {"Ir": [1.97], "Ru": [1.99, 1.99, 1.99]}, "next_atom_beyond_those_A": 2.73, "Voronoi_volume_A3": 10.8, "Bader_charge_e": -0.69}, "over_the_lowest_form_eV": {"r²SCAN": 0.0}}], "lowest_form_over_the_lowest_state_of_F_here_eV": {"r²SCAN": 1.91, "PBEsol": 2.01, "RPBE": 2.02}, "main_hops": [{"hop": 1, "between_forms": ["A", "A"], "atoms_that_move_A": [["F", 2.71]], "F_at_the_top": {"height_A": 1.81, "neighbours_A": {"Ru": [1.92, 1.92, 1.95]}, "next_atom_beyond_those_A": 2.52, "Voronoi_volume_A3": 10.2, "Bader_charge_e": -0.72}, "top_over_its_two_ends_eV": {"r²SCAN": [1.01, 1.01]}, "top_over_the_lowest_form_eV": {"r²SCAN": 1.01}}], "lowest_route_along_[-101]": {"hops_in_a_repeat": 1, "repeat_A": {"[-101]": 2.72, "[1-21]": 0.0}, "highest_hop": 1, "migration_barrier_eV": {"r²SCAN": 1.01, "PBEsol": 0.9, "RPBE": 0.83}}, "lowest_route_along_[1-21]": {"hops_in_a_repeat": 1, "repeat_A": {"[-101]": 1.36, "[1-21]": 2.35}, "highest_hop": 1, "migration_barrier_eV": {"r²SCAN": 1.01, "PBEsol": 0.9, "RPBE": 0.83}}}], "result": {"in the perfect crystal": {"carried_in_r²SCAN_by": "F in place of Ir, with one Ir vacancy", "activation_energy_eV": {"r²SCAN": 2.94, "PBEsol": 3.27, "RPBE": 2.81}}, "along [-101]": {"carried_in_r²SCAN_by": "F as an interstitial", "activation_energy_eV": {"r²SCAN": 2.93, "PBEsol": 2.91, "RPBE": 2.85}}, "along [1-21]": {"carried_in_r²SCAN_by": "F as an interstitial", "activation_energy_eV": {"r²SCAN": 2.93, "PBEsol": 2.91, "RPBE": 2.85}}, "segregation_energy_eV_negative_if_bound": {"r²SCAN": -0.42, "PBEsol": -0.3, "RPBE": -0.3}, "easiest_top_over_the_lowest_state_in_the_perfect_crystal_eV": {"r²SCAN": 2.5, "PBEsol": 2.62, "RPBE": 2.55}, "easiest_direction_less_the_perfect_crystal_eV": {"r²SCAN": -0.01, "PBEsol": -0.36, "RPBE": 0.04}, "agreement": "In PBEsol the activation energy is lower along the interface. In r²SCAN and RPBE the difference is within 0.05 eV of zero. They span 0.40 eV, or 111% of the largest.", "with_the_segregation_energy_counted": {"about": "That difference plus the segregation energy is the change in the activation energy of the flux of F, while it's dilute and in equilibrium with the perfect crystal. A strongly bound one soon fills its sites, and then gains less.", "easiest_direction_less_the_perfect_crystal_eV": {"r²SCAN": -0.43, "PBEsol": -0.65, "RPBE": -0.26}, "agreement": "The methods agree on the sign. In r²SCAN, PBEsol and RPBE that flux has a lower activation energy along the interface. They span 0.39 eV, or 60% of the largest."}, "log10_rates": {"about": "The common logarithm of (kT/h) exp(−E/kT), per second, with that activation energy as E. The prefactor is assumed, and entropies and correlation are left out, so it may be off by a few powers of ten.", "at_100_C": {"easiest direction": {"r²SCAN": -26.7, "PBEsol": -26.4, "RPBE": -25.6, "spread": 1.1}, "perfect crystal": {"r²SCAN": -26.8, "PBEsol": -31.3, "RPBE": -25.1, "spread": 6.2}}, "at_400_C": {"easiest direction": {"r²SCAN": -8.8, "PBEsol": -8.6, "RPBE": -8.2, "spread": 0.6}, "perfect crystal": {"r²SCAN": -8.9, "PBEsol": -11.3, "RPBE": -7.9, "spread": 3.4}}}}, "structures": {"of": "F as an interstitial, at the interface, relaxed in r²SCAN", "cell_A": [[8.1561, 4.7089, 0.0], [-8.1561, 4.7089, 0.0], [0.0, 0.0, 21.8295]], "interface_at_z_A": 10.91, "symbols": "Ir Ru Ir Ru Ir Ru Ir Ru Ir Ru Ir Ru Ir Ru Ir Ru Ir Ru Ir Ru Ir Ru Ir Ru Ir Ir Ir Ir Ir Ru Ru Ru Ir Ir Ir Ir Ir Ru Ru Ru Ir Ir Ir Ir Ir Ru Ru Ru Ir Ir Ir Ir Ir Ru Ru Ru Ir Ir Ir Ir Ir Ru Ru Ru Ir Ir Ir Ir Ir Ru Ru Ru Ir Ir Ir Ir Ir Ru Ru Ru Ir Ir Ir Ir Ir Ru Ru Ru Ir Ir Ir Ir Ir Ru Ru Ru Ir Ir Ir Ir Ir Ru Ru Ru Ir Ir Ir Ir Ir Ru Ru Ru Ir Ir Ir Ir Ir Ru Ru Ru F", "lowest_form_A": [[-4.08, 3.92, 20.51], [-1.36, 2.36, 18.34], [-5.44, 6.28, 20.51], [-2.72, 4.71, 18.34], [-0.01, 1.57, 20.51], [2.71, 0.0, 18.34], [-1.36, 3.92, 20.51], [1.35, 2.36, 18.34], [-2.72, 6.28, 20.51], [-0.01, 4.71, 18.34], [1.35, 3.92, 20.51], [4.07, 2.36, 18.34], [-0.01, 6.28, 20.51], [2.71, 4.71, 18.34], [-1.36, 8.63, 20.51], [1.35, 7.06, 18.34], [4.07, 3.92, 20.51], [6.79, 2.36, 18.34], [2.71, 6.28, 20.51], [5.43, 4.71, 18.34], [1.35, 8.63, 20.51], [4.07, 7.06, 18.34], [5.43, 6.28, 20.51], [8.15, 4.71, 18.34], [-2.72, 3.14, 0.92], [-1.37, 2.36, 3.12], [-4.08, 3.92, 5.34], [-2.72, 3.15, 7.54], [-1.36, 2.36, 9.79], [-4.06, 3.92, 11.99], [-1.4, 2.38, 14.16], [-4.08, 3.92, 16.25], [-4.08, 5.49, 0.92], [-2.72, 4.71, 3.12], [-5.43, 6.28, 5.31], [-4.08, 5.49, 7.54], [-2.72, 4.71, 9.82], [-5.47, 6.26, 12.0], [-2.73, 4.71, 14.12], [-5.44, 6.28, 16.25], [1.35, 0.79, 0.92], [2.72, 0.0, 3.12], [-0.01, 1.58, 5.32], [1.4, 0.81, 7.48], [2.71, -0.0, 9.79], [-0.01, 1.85, 12.12], [2.75, 0.01, 14.16], [-0.01, 1.57, 16.23], [-0.0, 3.14, 0.92], [1.36, 2.36, 3.12], [-1.36, 3.93, 5.34], [-0.0, 3.15, 7.56], [1.35, 2.36, 9.79], [-1.38, 3.94, 11.99], [1.38, 2.38, 14.16], [-1.37, 3.93, 16.25], [-1.36, 5.49, 0.92], [-0.0, 4.7, 3.11], [-2.73, 6.28, 5.34], [-1.37, 5.49, 7.54], [-0.0, 4.72, 9.8], [-2.74, 6.26, 11.99], [-0.01, 4.72, 14.13], [-2.73, 6.27, 16.25], [2.71, 3.14, 0.92], [4.08, 2.36, 3.11], [1.35, 3.93, 5.34], [2.71, 3.15, 7.54], [4.06, 2.35, 9.8], [1.36, 3.94, 11.99], [4.06, 2.35, 14.13], [1.36, 3.93, 16.25], [1.36, 5.49, 0.92], [2.71, 4.71, 3.12], [-0.01, 6.27, 5.31], [1.36, 5.49, 7.54], [2.71, 4.71, 9.82], [-0.01, 6.31, 12.0], [2.71, 4.71, 14.12], [-0.01, 6.27, 16.25], [-0.0, 7.85, 0.92], [1.36, 7.06, 3.12], [-1.37, 8.63, 5.32], [-0.0, 7.8, 7.48], [1.36, 7.07, 9.79], [-1.61, 8.49, 12.12], [1.36, 7.02, 14.16], [-1.37, 8.63, 16.23], [5.44, 3.14, 0.92], [6.79, 2.35, 3.12], [4.07, 3.92, 5.34], [5.43, 3.14, 7.56], [6.79, 2.36, 9.79], [4.05, 3.92, 11.99], [6.78, 2.31, 14.16], [4.06, 3.92, 16.25], [4.07, 5.49, 0.92], [5.43, 4.71, 3.12], [2.72, 6.28, 5.34], [4.07, 5.49, 7.54], [5.43, 4.7, 9.79], [2.72, 6.26, 11.99], [5.39, 4.72, 14.16], [2.72, 6.27, 16.25], [2.71, 7.85, 0.92], [4.07, 7.07, 3.11], [1.36, 8.63, 5.32], [2.72, 7.84, 7.56], [4.08, 7.06, 9.8], [1.6, 8.49, 12.12], [4.08, 7.06, 14.13], [1.35, 8.63, 16.23], [6.79, 5.5, 0.92], [8.15, 4.71, 3.12], [5.42, 6.28, 5.31], [6.75, 5.52, 7.48], [8.15, 4.71, 9.42], [5.46, 6.26, 12.0], [8.15, 4.71, 14.12], [5.43, 6.28, 16.25], [-0.01, -0.0, 11.39]], "top_of_the_easiest_route_A": [[-4.08, 3.92, 20.51], [-1.36, 2.36, 18.34], [-5.44, 6.28, 20.51], [-2.72, 4.71, 18.34], [-0.01, 1.57, 20.51], [2.71, 0.0, 18.34], [-1.36, 3.92, 20.51], [1.35, 2.36, 18.34], [-2.72, 6.28, 20.51], [-0.01, 4.71, 18.34], [1.35, 3.92, 20.51], [4.07, 2.36, 18.34], [-0.01, 6.28, 20.51], [2.71, 4.71, 18.34], [-1.36, 8.63, 20.51], [1.35, 7.06, 18.34], [4.07, 3.92, 20.51], [6.79, 2.36, 18.34], [2.71, 6.28, 20.51], [5.43, 4.71, 18.34], [1.35, 8.63, 20.51], [4.07, 7.06, 18.34], [5.43, 6.28, 20.51], [8.15, 4.71, 18.34], [-2.72, 3.14, 0.92], [-1.36, 2.36, 3.12], [-4.07, 3.93, 5.33], [-2.71, 3.15, 7.54], [-1.35, 2.38, 9.77], [-4.08, 3.95, 11.97], [-1.36, 2.36, 14.09], [-4.09, 3.92, 16.23], [-4.08, 5.5, 0.92], [-2.71, 4.72, 3.12], [-5.43, 6.29, 5.33], [-4.06, 5.51, 7.54], [-2.71, 4.72, 9.79], [-5.42, 6.26, 11.97], [-2.73, 4.7, 14.1], [-5.45, 6.28, 16.23], [1.36, 0.79, 0.92], [2.72, 0.01, 3.12], [0.01, 1.57, 5.32], [1.38, 0.8, 7.52], [2.74, 0.01, 9.76], [0.02, 1.6, 11.96], [2.72, 0.01, 14.11], [-0.01, 1.58, 16.24], [0.0, 3.14, 0.92], [1.36, 2.36, 3.12], [-1.35, 3.93, 5.33], [0.01, 3.13, 7.52], [1.38, 2.36, 9.78], [-1.35, 3.94, 11.97], [1.35, 2.35, 14.1], [-1.36, 3.92, 16.23], [-1.36, 5.5, 0.92], [0.0, 4.71, 3.12], [-2.71, 6.29, 5.33], [-1.35, 5.5, 7.54], [0.02, 4.68, 9.72], [-2.79, 6.24, 11.96], [0.01, 4.73, 14.11], [-2.82, 6.22, 16.3], [2.72, 3.14, 0.92], [4.08, 2.36, 3.12], [1.36, 3.93, 5.33], [2.73, 3.15, 7.54], [4.09, 2.36, 9.79], [1.38, 3.88, 11.97], [4.07, 2.35, 14.1], [1.36, 3.92, 16.23], [1.36, 5.5, 0.92], [2.72, 4.72, 3.12], [0.0, 6.29, 5.33], [1.37, 5.5, 7.53], [2.74, 4.72, 9.77], [0.2, 6.04, 11.79], [2.72, 4.71, 14.09], [0.03, 6.25, 16.28], [-0.0, 7.85, 0.92], [1.36, 7.07, 3.12], [-1.35, 8.64, 5.33], [0.01, 7.86, 7.54], [1.4, 7.09, 9.76], [-1.47, 8.94, 11.79], [1.41, 7.04, 14.14], [-1.37, 8.68, 16.28], [5.44, 3.14, 0.92], [6.8, 2.36, 3.12], [4.08, 3.93, 5.33], [5.44, 3.15, 7.54], [6.82, 2.37, 9.82], [4.09, 3.93, 11.97], [6.69, 2.3, 14.46], [4.07, 3.93, 16.23], [4.08, 5.5, 0.92], [5.44, 4.72, 3.12], [2.72, 6.29, 5.32], [4.08, 5.51, 7.52], [5.41, 4.75, 9.72], [2.75, 6.29, 11.96], [5.45, 4.71, 14.11], [2.72, 6.27, 16.24], [2.72, 7.85, 0.92], [4.08, 7.07, 3.12], [1.37, 8.64, 5.33], [2.74, 7.86, 7.52], [4.09, 7.08, 9.78], [1.42, 8.67, 11.95], [4.07, 7.07, 14.1], [1.36, 8.64, 16.23], [6.8, 5.5, 0.92], [8.16, 4.71, 3.12], [5.44, 6.29, 5.33], [6.81, 5.5, 7.53], [8.2, 4.73, 9.76], [5.41, 6.33, 11.97], [8.16, 4.77, 14.14], [5.43, 6.28, 16.23], [-0.71, -1.98, 12.72]]}, "run_times": ["search for forms and paths on the learned potential PET-MAD, 22 runs (107 to 121 atoms): 2 to 555 s each on 8 vCPUs (AMD EPYC, Intel Xeon).", "search for forms and paths on the learned potential PET-MAD, 3 runs (119 to 121 atoms): 39 to 899 s each on 16 vCPUs (AMD EPYC).", "force constants on the learned potential PET-MAD, from which DFT's optimiser starts, 7 runs (119 to 121 atoms): 41 to 69 s each on 8 vCPUs (AMD EPYC, Intel Xeon).", "r²SCAN relaxations of forms, paths and saddles in the DFT code, 11 runs (119 to 121 atoms): 13 to 111 s each on one H100.", "r²SCAN single point, with a search for lower electronic states, in the DFT code, 11 runs (107 to 121 atoms): 45 to 72 s each on one H100.", "PBEsol stresses of the perfect crystal, for its lattice, in the DFT code (1 atoms): 5 s on 16 vCPUs (AMD EPYC).", "PBEsol single point, with a search for lower electronic states, in the DFT code, 12 runs (107 to 121 atoms): 24 to 40 s each on one H100.", "RPBE stresses of the perfect crystal, for its lattice, in the DFT code (1 atoms): 5 s on 16 vCPUs (AMD EPYC).", "RPBE single point, with a search for lower electronic states, in the DFT code, 12 runs (107 to 121 atoms): 27 to 52 s each on one H100.", "r²SCAN single point, with a search for lower electronic states, in the DFT code, 2 runs (108 to 120 atoms): 49 to 50 s each on one H200.", "r²SCAN relaxations of forms, paths and saddles in the DFT code, 9 runs (107 to 109 atoms): 158 to 3,020 s each on 8 vCPUs (AMD EPYC 9755, Intel Xeon).", "r²SCAN single point, with a search for lower electronic states, in the DFT code (108 atoms): 1,274 s on 16 vCPUs (Intel Xeon).", "PBEsol single point, with a search for lower electronic states, in the DFT code (108 atoms): 143 s on 16 vCPUs (Intel Xeon).", "RPBE single point, with a search for lower electronic states, in the DFT code (108 atoms): 128 s on 16 vCPUs (AMD EPYC).", "PBEsol single point, with a search for lower electronic states, in the DFT code (108 atoms): 22 s on one H200.", "RPBE single point, with a search for lower electronic states, in the DFT code (108 atoms): 22 s on one H200."]}